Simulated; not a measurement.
{"material": "Pm-3m LaAlO₃(110) on P2₁/c La₂Si₂O₇(011)", "family": "junctions of semiconductors and insulators", "design": {"substrate": "La2Si2O7", "film": "LaAlO3 Pm-3m", "fit": 1}, "method": "One abrupt interface between two stoichiometric slabs in vacuum, at 0 K, with the film strained to the substrate. Indices are on the axes of each space group's standard setting. Each crystal was relaxed beforehand in r²SCAN+rVV10 in VASP. The learned potential PET-MAD ranked its faces and endings, and with D3 chose the arrangement, and but for magnetic metals and some other magnets set the film's thinning and inner displacements and each slab's far face, which DFT holds as they are. r²SCAN+rVV10 in our DFT code (PAW, 480 eV, dipole correction) relaxed up to 6 Å on each side of the interface, and the same atoms of each slab alone, for up to three pairs of endings. The values are those of the pair with the highest work of separation less the cost of its two cuts, which is the potential's less what the bare slabs gain in DFT. Band edges are those of the unstrained bulk crystals in HSE06, plus any spin–orbit shift from r²SCAN in VASP, lined up by the atoms' potentials in each slab's middle, and followed to the interface along any field there.", "check_against_measurements": {"summary": "The valence offsets were compared with published measurements on 103 pairs, whatever face was measured, and the conduction offsets on 40, many of them derived from measured gaps. They were 0.91 and 0.93 eV off (root mean square). Half of the valence offsets were within 0.38 eV, but 19 missed by over 1 eV, and the worst by 3.9 eV. Sorted afterwards, those with a face that is said to be made neutral by a partly filled plane, or with a warning of a field, did no better than predicting no change, and those with a gap of over 6 eV were about 1.2 eV off. The work and the dipole are unchecked. About a fifth of the library was added after this comparison: most of its magnets, ordered alloys and semimetals, every crystal of over 24 atoms, and those with Pr, Nd or a noble gas.", "properties": {"valence offset": {"bar": "missed, with a mean error in a change of 0.92 eV, against a bar of 0.35 and 1.76 for predicting no change", "least_change_taken_as_resolved": "0.95 eV"}, "conduction offset": {"bar": "missed, with a mean error in a change of 0.70 eV, against a bar of 0.35 and 1.42 for predicting no change", "least_change_taken_as_resolved": "0.95 eV"}}}, "warnings": ["Only those faces of La₂Si₂O₇ that have small cells were tried, so it may have one of lower energy.", "Nothing tests how far the two crystals would react in time, or whether this interface could be grown. Other faces, endings or oxygen contents can give very different values."], "caution": "Some of these results are doubtful; see the notes after them.", "substrate": {"formula": "La2Si2O7", "space_group": "P2_1/c", "lattice_lengths_A": [5.424, 8.746, 14.177], "face": "(011)", "cells_in_the_ending": 1, "outer_planes_before_relaxing": "La, La at 0.4 Å, O₂ at 0.9 Å, O₃ at 1.4 Å (the cut goes through a plane of La₂O, and leaves it partly filled, with La)", "on_the_relaxed_bare_face": "each element's outermost atom lies at a depth of 0.0 Å for La, 0.2 Å for O and 1.2 Å for Si", "hse06_gap_eV": 6.95, "r2scan_rvv10_gap_without_spin_orbit_coupling_eV": 5.57, "spin_orbit_coupling_included": true, "bare_ionisation_energy_eV": 6.8, "bare_electron_affinity_eV": -0.15}, "film": {"formula": "LaAlO3", "space_group": "Pm-3m", "lattice_lengths_A": [3.775, 3.775, 3.775], "face": "(110)", "cells_in_the_ending": 1, "outer_planes_before_relaxing": "O, LaAlO at 1.3 Å, O₂ at 2.7 Å (the cut goes through a plane of O₂, and leaves it partly filled, with O)", "on_the_relaxed_bare_face": "each element's outermost atom lies at a depth of 0.0 Å for O, 0.9 Å for La and 1.1 Å for Al", "note": "The lattice lengths are the unstrained crystal's, and the bare levels the strained film's.", "hse06_gap_eV": 4.87, "r2scan_rvv10_gap_without_spin_orbit_coupling_eV": 4.0, "spin_orbit_coupling_included": true, "bare_ionisation_energy_eV": 7.22, "bare_electron_affinity_eV": 2.35}, "fit": "4 cells of LaAlO₃(110) on 1 of La₂Si₂O₇(011), with [1-10] along [100], in 85.6 Å² and 272 atoms; the film is strained by +4.5% and +1.6% in the plane and −1.4% along its normal", "values": {"valence_offset_eV": 0.06, "conduction_offset_eV": -2.02, "work_of_separation_J_per_m2": 1.12, "shortest_distance_across_A": 2.31, "interface_dipole_eV": 0.48, "alignment": "between types I and II, as the two valence edges are nearly level"}, "standard_errors": {}, "definitions": {"valence_offset_eV": "The film's valence edge less the substrate's.", "conduction_offset_eV": "The film's conduction edge less the substrate's.", "work_of_separation_J_per_m2": "The energy to part the interface into two relaxed slabs, with the film still strained.", "shortest_distance_across_A": "The shortest distance between an atom of the substrate and one of the film.", "interface_dipole_eV": "How far joining raises the film's levels against the substrate's, from where a common vacuum level puts them."}, "search": ["the learned potential PET-MAD, with D3's dispersion, relaxed 32 placings, and has a work of separation of 1.27 J/m² for this one", "La₂Si₂O₇ ends, before relaxing and in one cell of its face, in La, La at 0.4 Å, O₂ at 0.9 Å, O₃ at 1.4 Å (the cut goes through a plane of La₂O, and leaves it partly filled, with La)", "LaAlO₃ ends, before relaxing and in one cell of its face, in O, LaAlO at 1.3 Å, O₂ at 2.7 Å (the cut goes through a plane of O₂, and leaves it partly filled, with O)"], "other_endings": [], "bonding": "shortest distance across 2.31 Å (O–La, the film's atom first); contacts within 1.17 times their covalent radii and 0.7 Å of both atoms' shortest: O–La 5.8 per nm² at 2.31–2.68 Å, La–O 4.7 per nm² at 2.42–2.89 Å", "structure": {"cell_A": [[5.424, 0.0, 0.0], [-0.094, 15.782, 0.0], [0.0, 0.0, 53.76]], "symbols": "La La O O O O O La O Si O O Si O Si Si O O O La O O O O La O O O Si Si O Si O O Si O La O O O O O La La La La O O O O O La O Si O O Si O Si Si O O O La O O O O La O O O Si Si O Si O O Si O La O O O O O La La La La O O O O O La O Si O O Si O Si Si O O O La O O O O La O O O Si Si O Si O O Si O La O O O O O La La O La Al O O O La Al O O O La Al O O O La Al O O O La Al O O O La Al O O O La Al O O O La Al O O O La Al O O O La Al O O O La Al O O O La Al O O O La Al O O O La Al O O O La Al O O O La Al O O O La Al O O O La Al O O O La Al O O O La Al O O O La Al O O O La Al O O O La Al O O O La Al O O O La Al O O O La Al O O O La Al O O O La Al O O", "substrate_atoms": 132, "positions_from_the_learned_potential_A": [[4.16, 8.81, 6.73], [4.36, 2.79, 6.93], [2.6, 10.46, 6.94], [-0.06, 10.71, 7.3], [1.25, 2.45, 7.16], [4.0, 0.8, 7.54], [0.51, 7.66, 7.38], [3.93, 12.67, 7.93], [2.92, 4.25, 8.13], [1.4, 10.67, 8.04], [3.04, 7.55, 8.25], [0.16, 4.46, 8.2], [1.49, 3.54, 8.33], [5.3, 14.54, 8.61], [1.48, 7.85, 8.68], [4.06, 15.57, 8.79], [1.75, 12.05, 8.77], [2.79, 14.56, 8.92], [1.4, 9.43, 9.1], [4.2, 5.78, 9.58], [1.45, 2.93, 9.88], [1.0, 6.94, 9.91], [4.53, 12.32, 10.02], [4.27, 0.71, 10.14], [1.28, 13.65, 10.52], [3.96, 10.02, 11.1], [2.75, 4.85, 11.26], [3.74, 7.36, 11.35], [1.52, 3.78, 11.26], [4.14, 11.61, 11.41], [0.16, 4.64, 11.54], [4.21, 0.27, 11.69], [-0.08, 15.01, 12.04], [2.79, 12.22, 12.07], [3.97, 8.76, 12.09], [2.75, 15.26, 12.12], [1.4, 6.82, 12.24], [-0.04, 11.92, 12.4], [1.87, 2.88, 12.55], [4.5, 1.54, 12.65], [5.34, 8.67, 12.98], [2.75, 8.84, 13.19], [4.08, 3.81, 13.38], [1.36, 0.88, 13.54], [4.07, 13.66, 13.81], [1.35, 10.73, 13.97], [2.68, 5.7, 14.16], [0.09, 5.87, 14.37], [0.93, 13.0, 14.71], [3.55, 11.66, 14.8], [0.04, 2.62, 14.95], [4.02, 7.72, 15.11], [2.58, 15.06, 15.24], [1.45, 5.78, 15.27], [2.63, 2.32, 15.28], [-0.01, 15.32, 15.31], [1.21, 14.27, 15.66], [5.3, 9.88, 15.77], [1.28, 2.92, 15.96], [3.94, 10.74, 16.06], [1.74, 7.15, 16.07], [2.71, 9.69, 16.17], [1.45, 4.51, 16.27], [4.11, 0.99, 16.75], [1.22, 13.83, 17.22], [0.89, 2.11, 17.29], [4.54, 7.59, 17.34], [4.11, 11.64, 17.41], [1.32, 8.71, 17.88], [3.98, 5.18, 18.36], [2.71, 0.0, 18.46], [3.69, 2.54, 18.57], [1.39, 14.73, 18.57], [4.15, 6.77, 18.67], [0.03, 15.59, 18.86], [4.12, 11.21, 18.97], [5.34, 10.16, 19.32], [2.79, 7.38, 19.35], [3.97, 3.91, 19.37], [2.75, 10.42, 19.4], [1.4, 1.97, 19.52], [5.38, 7.08, 19.68], [1.78, 13.81, 19.83], [4.4, 12.47, 19.93], [5.34, 3.82, 20.26], [2.75, 3.99, 20.47], [3.98, 14.75, 20.66], [1.26, 11.81, 20.82], [4.07, 8.82, 21.09], [1.35, 5.88, 21.25], [2.68, 0.85, 21.44], [0.09, 1.02, 21.65], [0.93, 8.15, 21.99], [3.55, 6.81, 22.08], [-0.05, 13.55, 22.23], [4.02, 2.88, 22.39], [2.58, 10.21, 22.52], [1.45, 0.93, 22.53], [2.46, 13.22, 22.7], [-0.0, 10.49, 22.51], [1.2, 9.43, 22.91], [5.29, 5.1, 23.1], [1.11, 13.86, 23.33], [3.92, 5.95, 23.39], [1.73, 2.32, 23.26], [2.74, 4.82, 23.34], [1.33, 15.48, 23.59], [4.01, 11.81, 24.11], [1.06, 8.91, 24.42], [0.57, 13.26, 24.72], [4.56, 2.58, 24.69], [3.92, 6.79, 24.79], [1.26, 3.97, 25.0], [4.09, 0.31, 25.91], [2.47, 10.87, 25.53], [3.26, 13.5, 25.72], [1.29, 9.77, 25.78], [3.97, 1.99, 26.06], [-0.01, 10.74, 26.07], [4.01, 6.08, 26.3], [0.01, 5.35, 26.27], [2.44, 2.31, 26.37], [3.79, 14.63, 26.69], [2.69, 5.17, 26.42], [1.31, 12.51, 26.86], [4.95, 2.31, 27.3], [1.68, 8.78, 26.94], [4.04, 6.95, 27.69], [5.19, 14.32, 27.43], [2.72, 14.86, 27.89], [1.35, 6.76, 27.71], [1.13, 0.5, 26.89], [0.29, 4.59, 47.03], [4.74, 6.55, 46.11], [1.74, 4.59, 45.93], [1.91, 6.56, 45.99], [3.37, 4.59, 44.99], [0.67, 4.59, 44.49], [1.89, 6.56, 43.4], [4.58, 4.59, 43.43], [4.53, 6.56, 43.43], [0.38, 4.59, 41.98], [3.12, 4.59, 42.21], [4.56, 6.56, 40.79], [1.86, 4.59, 40.79], [1.85, 6.56, 40.79], [3.22, 4.59, 39.47], [0.5, 4.59, 39.47], [1.85, 6.56, 38.15], [4.57, 4.59, 38.15], [4.56, 6.56, 38.15], [0.5, 4.59, 36.84], [3.22, 4.59, 36.84], [4.56, 6.56, 35.52], [1.86, 4.59, 35.52], [1.85, 6.56, 35.52], [3.12, 4.59, 34.09], [0.41, 4.59, 34.3], [1.84, 6.55, 32.99], [4.59, 4.56, 32.85], [4.53, 6.57, 32.91], [0.71, 4.68, 31.81], [3.44, 4.58, 31.27], [4.55, 6.6, 30.2], [1.81, 4.57, 30.42], [2.07, 6.63, 30.2], [0.51, 4.72, 29.18], [0.31, 0.64, 47.03], [4.77, 2.61, 46.11], [1.77, 0.64, 45.93], [1.93, 2.62, 45.99], [3.39, 0.65, 44.99], [0.69, 0.65, 44.49], [1.91, 2.61, 43.4], [4.6, 0.64, 43.43], [4.56, 2.62, 43.43], [0.4, 0.65, 41.98], [3.14, 0.65, 42.21], [4.58, 2.62, 40.79], [1.88, 0.64, 40.79], [1.87, 2.62, 40.79], [3.24, 0.64, 39.47], [0.53, 0.64, 39.47], [1.87, 2.62, 38.15], [4.6, 0.64, 38.15], [4.58, 2.62, 38.15], [0.53, 0.64, 36.84], [3.24, 0.64, 36.84], [4.58, 2.62, 35.52], [1.88, 0.64, 35.52], [1.87, 2.62, 35.52], [3.13, 0.63, 34.03], [0.41, 0.62, 34.31], [1.86, 2.65, 32.93], [4.63, 0.68, 32.81], [4.58, 2.62, 32.92], [0.77, 0.7, 31.82], [3.57, 0.65, 31.11], [4.89, 2.69, 29.71], [1.89, 0.63, 30.44], [1.88, 2.67, 30.32], [0.65, 0.63, 29.14], [0.24, 12.48, 47.03], [4.7, 14.44, 46.11], [1.7, 12.48, 45.93], [1.86, 14.45, 45.99], [3.32, 12.48, 44.99], [0.62, 12.48, 44.49], [1.84, 14.45, 43.4], [4.53, 12.48, 43.43], [4.49, 14.45, 43.43], [0.33, 12.48, 41.98], [3.07, 12.48, 42.21], [4.51, 14.45, 40.79], [1.81, 12.48, 40.79], [1.8, 14.45, 40.79], [3.17, 12.48, 39.47], [0.46, 12.48, 39.47], [1.8, 14.45, 38.15], [4.53, 12.48, 38.15], [4.51, 14.45, 38.15], [0.46, 12.48, 36.84], [3.17, 12.48, 36.84], [4.51, 14.45, 35.52], [1.81, 12.48, 35.52], [1.8, 14.45, 35.52], [3.08, 12.5, 34.07], [0.35, 12.49, 34.31], [1.75, 14.47, 32.96], [4.55, 12.49, 32.85], [4.56, 14.44, 32.81], [0.66, 12.33, 31.81], [3.47, 12.5, 31.18], [4.72, 14.43, 30.02], [1.8, 12.45, 30.46], [1.73, 14.41, 30.51], [0.55, 12.34, 29.17], [0.26, 8.53, 47.03], [4.72, 10.5, 46.11], [1.72, 8.53, 45.93], [1.88, 10.51, 45.99], [3.35, 8.54, 44.99], [0.65, 8.54, 44.49], [1.87, 10.5, 43.4], [4.55, 8.54, 43.43], [4.51, 10.51, 43.43], [0.36, 8.54, 41.98], [3.09, 8.54, 42.21], [4.54, 10.51, 40.79], [1.84, 8.54, 40.79], [1.83, 10.51, 40.79], [3.19, 8.54, 39.47], [0.48, 8.54, 39.47], [1.83, 10.51, 38.15], [4.55, 8.54, 38.15], [4.54, 10.51, 38.15], [0.48, 8.54, 36.84], [3.19, 8.54, 36.84], [4.54, 10.51, 35.52], [1.84, 8.54, 35.52], [1.83, 10.51, 35.52], [3.1, 8.53, 34.13], [0.37, 8.54, 34.34], [1.85, 10.49, 32.99], [4.56, 8.52, 32.91], [4.49, 10.5, 32.88], [0.71, 8.53, 31.88], [3.44, 8.52, 31.35], [4.77, 10.45, 30.22], [1.8, 8.58, 30.47], [2.02, 10.46, 30.38], [0.37, 8.5, 29.37]], "relaxed_positions_A": [[4.16, 8.81, 6.73], [4.36, 2.79, 6.93], [2.6, 10.46, 6.94], [-0.06, 10.71, 7.3], [1.25, 2.45, 7.16], [4.0, 0.8, 7.54], [0.51, 7.66, 7.38], [3.93, 12.67, 7.93], [2.92, 4.25, 8.13], [1.4, 10.67, 8.04], [3.04, 7.55, 8.25], [0.16, 4.46, 8.2], [1.49, 3.54, 8.33], [5.3, 14.54, 8.61], [1.48, 7.85, 8.68], [4.06, 15.57, 8.79], [1.75, 12.05, 8.77], [2.79, 14.56, 8.92], [1.4, 9.43, 9.1], [4.2, 5.78, 9.58], [1.45, 2.93, 9.88], [1.0, 6.94, 9.91], [4.53, 12.32, 10.02], [4.27, 0.71, 10.14], [1.28, 13.65, 10.52], [3.96, 10.02, 11.1], [2.75, 4.85, 11.26], [3.74, 7.36, 11.35], [1.52, 3.78, 11.26], [4.14, 11.61, 11.41], [0.16, 4.64, 11.54], [4.21, 0.27, 11.69], [-0.08, 15.01, 12.04], [2.79, 12.22, 12.07], [3.97, 8.76, 12.09], [2.75, 15.26, 12.12], [1.4, 6.82, 12.24], [-0.04, 11.92, 12.4], [1.87, 2.88, 12.55], [4.5, 1.54, 12.65], [5.34, 8.67, 12.98], [2.75, 8.84, 13.19], [4.08, 3.81, 13.38], [1.36, 0.88, 13.54], [4.07, 13.66, 13.81], [1.35, 10.73, 13.97], [2.68, 5.7, 14.16], [0.09, 5.87, 14.37], [0.93, 13.0, 14.71], [3.55, 11.66, 14.8], [0.04, 2.62, 14.95], [4.02, 7.72, 15.11], [2.58, 15.06, 15.24], [1.45, 5.78, 15.27], [2.63, 2.32, 15.28], [-0.01, 15.32, 15.31], [1.21, 14.27, 15.66], [5.3, 9.88, 15.77], [1.28, 2.92, 15.96], [3.94, 10.74, 16.06], [1.74, 7.15, 16.07], [2.71, 9.69, 16.17], [1.45, 4.51, 16.27], [4.11, 0.99, 16.75], [1.22, 13.83, 17.22], [0.89, 2.11, 17.29], [4.54, 7.59, 17.34], [4.11, 11.64, 17.41], [1.32, 8.71, 17.88], [3.98, 5.18, 18.36], [2.71, 0.0, 18.46], [3.69, 2.54, 18.57], [1.39, 14.73, 18.57], [4.15, 6.77, 18.67], [0.03, 15.59, 18.86], [4.12, 11.21, 18.97], [5.34, 10.16, 19.32], [2.79, 7.38, 19.35], [3.97, 3.91, 19.37], [2.75, 10.42, 19.4], [1.4, 1.97, 19.52], [5.38, 7.08, 19.68], [1.78, 13.81, 19.83], [4.4, 12.47, 19.93], [5.34, 3.82, 20.26], [2.75, 3.99, 20.47], [3.98, 14.75, 20.66], [1.26, 11.81, 20.82], [4.07, 8.82, 21.09], [1.35, 5.88, 21.25], [2.68, 0.85, 21.44], [0.09, 1.02, 21.65], [0.93, 8.15, 21.99], [3.55, 6.81, 22.08], [-0.05, 13.55, 22.23], [4.02, 2.88, 22.39], [2.58, 10.21, 22.52], [1.45, 0.93, 22.53], [2.46, 13.21, 22.72], [-0.0, 10.48, 22.55], [1.21, 9.42, 22.92], [5.29, 5.1, 23.12], [1.1, 13.87, 23.34], [3.91, 5.95, 23.39], [1.73, 2.33, 23.26], [2.74, 4.82, 23.34], [1.33, 15.49, 23.6], [4.0, 11.82, 24.08], [1.11, 8.89, 24.43], [0.54, 13.27, 24.73], [4.56, 2.59, 24.72], [3.89, 6.79, 24.8], [1.27, 3.98, 24.98], [4.09, 0.3, 25.9], [2.49, 10.87, 25.56], [3.22, 13.5, 25.77], [1.31, 9.76, 25.79], [3.95, 1.98, 26.06], [0.01, 10.72, 26.06], [4.02, 6.08, 26.31], [0.03, 5.39, 26.27], [2.41, 2.28, 26.34], [3.77, 14.64, 26.71], [2.72, 5.14, 26.46], [1.27, 12.5, 26.84], [4.9, 2.29, 27.34], [1.7, 8.79, 26.98], [4.03, 6.94, 27.71], [5.17, 14.32, 27.45], [2.73, 14.91, 27.94], [1.36, 6.75, 27.71], [1.11, 0.5, 26.91], [0.3, 4.58, 47.06], [4.76, 6.54, 46.14], [1.76, 4.58, 45.95], [1.92, 6.56, 46.01], [3.39, 4.58, 45.01], [0.69, 4.59, 44.51], [1.9, 6.55, 43.42], [4.59, 4.58, 43.45], [4.55, 6.56, 43.45], [0.39, 4.59, 42.01], [3.13, 4.58, 42.23], [4.58, 6.55, 40.81], [1.87, 4.58, 40.81], [1.86, 6.55, 40.81], [3.23, 4.58, 39.49], [0.52, 4.58, 39.49], [1.86, 6.55, 38.18], [4.59, 4.58, 38.18], [4.58, 6.55, 38.18], [0.52, 4.58, 36.86], [3.23, 4.58, 36.86], [4.58, 6.55, 35.55], [1.87, 4.58, 35.55], [1.86, 6.55, 35.55], [3.13, 4.59, 34.11], [0.41, 4.59, 34.33], [1.87, 6.54, 32.98], [4.6, 4.55, 32.88], [4.54, 6.56, 32.94], [0.72, 4.67, 31.84], [3.43, 4.58, 31.3], [4.55, 6.59, 30.21], [1.8, 4.56, 30.43], [2.06, 6.62, 30.22], [0.48, 4.72, 29.22], [0.33, 0.63, 47.06], [4.78, 2.6, 46.14], [1.78, 0.63, 45.95], [1.94, 2.61, 46.01], [3.41, 0.64, 45.01], [0.71, 0.64, 44.51], [1.93, 2.61, 43.42], [4.62, 0.64, 43.45], [4.57, 2.61, 43.45], [0.42, 0.64, 42.01], [3.16, 0.64, 42.23], [4.6, 2.61, 40.81], [1.9, 0.64, 40.81], [1.89, 2.61, 40.81], [3.25, 0.64, 39.49], [0.54, 0.64, 39.49], [1.89, 2.61, 38.18], [4.61, 0.64, 38.18], [4.6, 2.61, 38.18], [0.54, 0.64, 36.86], [3.25, 0.64, 36.86], [4.6, 2.61, 35.55], [1.9, 0.64, 35.55], [1.89, 2.61, 35.55], [3.14, 0.62, 34.06], [0.41, 0.61, 34.33], [1.9, 2.63, 32.92], [4.64, 0.66, 32.83], [4.59, 2.62, 32.93], [0.79, 0.69, 31.84], [3.56, 0.64, 31.14], [4.86, 2.67, 29.73], [1.89, 0.6, 30.44], [1.9, 2.66, 30.32], [0.63, 0.63, 29.17], [0.26, 12.47, 47.06], [4.71, 14.44, 46.14], [1.71, 12.47, 45.95], [1.87, 14.45, 46.01], [3.34, 12.48, 45.01], [0.64, 12.48, 44.51], [1.86, 14.44, 43.42], [4.55, 12.47, 43.45], [4.5, 14.45, 43.45], [0.35, 12.48, 42.01], [3.09, 12.48, 42.23], [4.53, 14.45, 40.81], [1.83, 12.47, 40.81], [1.82, 14.45, 40.81], [3.18, 12.47, 39.49], [0.47, 12.47, 39.49], [1.82, 14.45, 38.18], [4.54, 12.47, 38.18], [4.53, 14.45, 38.18], [0.47, 12.47, 36.86], [3.18, 12.47, 36.86], [4.53, 14.45, 35.55], [1.83, 12.47, 35.55], [1.82, 14.45, 35.55], [3.08, 12.49, 34.09], [0.35, 12.48, 34.34], [1.78, 14.45, 32.97], [4.56, 12.48, 32.87], [4.56, 14.44, 32.83], [0.67, 12.32, 31.84], [3.47, 12.49, 31.2], [4.69, 14.42, 30.0], [1.78, 12.45, 30.47], [1.74, 14.4, 30.52], [0.52, 12.33, 29.19], [0.28, 8.52, 47.06], [4.73, 10.49, 46.14], [1.73, 8.53, 45.95], [1.9, 10.5, 46.01], [3.36, 8.53, 45.01], [0.66, 8.53, 44.51], [1.88, 10.5, 43.42], [4.57, 8.53, 43.45], [4.52, 10.5, 43.45], [0.37, 8.53, 42.01], [3.11, 8.53, 42.23], [4.55, 10.5, 40.81], [1.85, 8.53, 40.81], [1.84, 10.5, 40.81], [3.21, 8.53, 39.49], [0.5, 8.53, 39.49], [1.84, 10.5, 38.18], [4.56, 8.53, 38.18], [4.55, 10.5, 38.18], [0.5, 8.53, 36.86], [3.21, 8.53, 36.86], [4.55, 10.5, 35.55], [1.85, 8.53, 35.55], [1.84, 10.5, 35.55], [3.11, 8.52, 34.15], [0.37, 8.54, 34.36], [1.88, 10.48, 32.99], [4.58, 8.52, 32.93], [4.49, 10.49, 32.91], [0.72, 8.52, 31.91], [3.43, 8.51, 31.38], [4.75, 10.44, 30.22], [1.79, 8.57, 30.48], [2.03, 10.45, 30.39], [0.36, 8.5, 29.39]], "largest_force_eV_per_A": 0.043}, "notes_on_the_results": {"warnings": ["Alone, the slab of La₂Si₂O₇ has states deep in its gap, as a face that isn't fully reconstructed does. Its bare levels, the dipole and the work may therefore be far from a real surface's, and so may the line-up where the crystals hardly bond.", "LaAlO₃'s bare levels, and so the dipole, are those of its partly filled plane, and may be far from a real surface's. So may the line-up, where the crystals hardly bond.", "The joined cell has rearranged, moving an atom of La in La₂Si₂O₇ by 1.7 Å, and another search could end elsewhere.", "Alone, the slab of La₂Si₂O₇ has rearranged, moving an atom of La by 2.4 Å. Its bare levels are that slab's, and the work is measured against it."]}, "run_times": ["structure search with the learned potential PET-MAD and D3 (272 atoms): 973 s on 16 vCPUs (AMD EPYC).", "r²SCAN+rVV10 potentials and edges of a bulk crystal in our DFT code, 2 runs (5 to 44 atoms): 4 to 11 s each on 16 vCPUs (AMD EPYC).", "HSE06 band edges of a bulk crystal in our DFT code (44 atoms): 19 s on 60 vCPUs (AMD EPYC).", "HSE06 band edges of a bulk crystal in our DFT code (5 atoms): 5 s on 16 vCPUs (AMD EPYC).", "r²SCAN+rVV10 relaxation of a slab in our DFT code, 3 runs (132 to 272 atoms): 122 to 1,793 s each on 16 vCPUs (AMD EPYC).", "r²SCAN+rVV10 single point of a slab in our DFT code, 3 runs (132 to 272 atoms): 77 to 462 s each on 16 vCPUs (AMD EPYC)."]}